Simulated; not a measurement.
{"series": "Adsorption of NHx on bare monoclinic ZrO₂(001)", "what_changes": "the number of H", "about": "These values are gathered from the members' own records, and the series may have further members that aren't given here. A pair of members is compared in the methods that have both. The methods disagree on it if two put it in opposite orders, each by more than any stated margin, and it's otherwise too close to tell if one is within that margin. Signs are counted likewise. A percentage is null where the mean size is within the margin. Agreement between methods doesn't show that they're right.", "quantities": [{"quantity": "adsorption energy, in eV", "methods_and_checks": ["Plane-wave PAW DFT, with one adsorbate in a periodic slab's cell. A learned potential proposed the poses, r²SCAN+rVV10 relaxed the best, and the other functionals took its lowest structure, which they relaxed again on metals and left as it was elsewhere, so another form may be lower in them. Each value is for the lowest structure found in which the adsorbate stays whole, counted from the clean slab and the free adsorbate, and is negative for binding. A member that reacted in every start, or in effect in its lowest structure, is missing. Reactions weren't searched for and no barrier was calculated, so a member with no remark on a lower product may be only metastable too. Members can also differ in their cell, as each one's coverage shows, and unlike surfaces in their slab's thickness and in how fully they're ended."], "members": [{"member": "N", "note": "0.9 per nm²; N bonded to the surface's Zr at 2.22 Å, with 2 Zr–O bonds of the slab opened; counted from a metastable form of the clean slab; its class is unchecked against measurements; its own record has a doubt", "r²SCAN+rVV10": -2.34, "rev-vdW-DF2": -2.63, "RPBE-D3": -2.32, "HSE06-D3": -2.37, "ωB97M-V": -2.26}, {"member": "NH2", "note": "0.9 per nm²; N bonded to the surface's Zr at 2.37 Å; counted from a metastable form of the clean slab; its class is unchecked against measurements", "r²SCAN+rVV10": -1.65, "rev-vdW-DF2": -1.71, "RPBE-D3": -1.41, "HSE06-D3": -1.51, "ωB97M-V": -1.42}, {"member": "NH3", "note": "0.9 per nm²; N bonded to the surface's Zr at 2.39 Å, hydrogen-bonded; counted from a metastable form of the clean slab", "r²SCAN+rVV10": -1.51, "rev-vdW-DF2": -1.35, "RPBE-D3": -1.23, "HSE06-D3": -1.48, "ωB97M-V": -1.53}], "agreement": {"margin": 0.05, "all methods": {"on_each_member's_sign": {"agree": 3, "disagree": 0}, "on_each_pair's_order": {"agree": 2, "disagree": 1}}, "rev-vdW-DF2 against r²SCAN+rVV10": {"on_each_member's_sign": {"agree": 3, "disagree": 0}, "on_each_pair's_order": {"agree": 3, "disagree": 0}, "mean_difference": -0.0633, "mean_absolute_difference_as_percent_of_the_mean_size": 9.3, "mean_absolute_difference_in_changes_between_members_as_percent_of_their_mean_size": 54.2}, "RPBE-D3 against r²SCAN+rVV10": {"on_each_member's_sign": {"agree": 3, "disagree": 0}, "on_each_pair's_order": {"agree": 3, "disagree": 0}, "mean_difference": 0.18, "mean_absolute_difference_as_percent_of_the_mean_size": 9.8, "mean_absolute_difference_in_changes_between_members_as_percent_of_their_mean_size": 31.3}, "HSE06-D3 against r²SCAN+rVV10": {"on_each_member's_sign": {"agree": 3, "disagree": 0}, "on_each_pair's_order": {"agree": 2, "disagree": 0, "too_close_to_tell": 1}, "mean_difference": 0.0467, "mean_absolute_difference_as_percent_of_the_mean_size": 3.6, "mean_absolute_difference_in_changes_between_members_as_percent_of_their_mean_size": 20.5}, "ωB97M-V against r²SCAN+rVV10": {"on_each_member's_sign": {"agree": 3, "disagree": 0}, "on_each_pair's_order": {"agree": 2, "disagree": 1}, "mean_difference": 0.0967, "mean_absolute_difference_as_percent_of_the_mean_size": 6.0, "mean_absolute_difference_in_changes_between_members_as_percent_of_their_mean_size": 30.1}}}]}